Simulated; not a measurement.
{"formula": "MgBr2·H2O", "space_group": "Pnma", "property": "orbital make-up of the electronic states", "method": {"name": "r²SCAN+rVV10, with Löwdin's projections of the states", "program": "our DFT code", "known_error": "In our tests on 61 crystals, our DFT code and VASP agreed within 0.05 eV on a centre and 1 point on a share nine times in ten, but another choice of orbitals often changes a share by 10 to 60% of itself, and typically moves a centre by 0.1 eV, or by 0.3 for an early metal's d and 0.7 for a metal's p."}, "notes": ["Our DFT code projects the states on free atoms' orbitals, made orthogonal by Löwdin's method, and our own script averages over energy, so counts and shares are approximate.", "A shell's centre is the mean energy of the middle 80% of its filled states, over all its element's atoms, and its marks are the means around their 10% and 90% points. Its count includes its share of the bonds, so a formally empty shell has one too.", "What a shell has below the lowest energy that is counted, as in the 2s bands of N, O and F, is left out, so its count can be short.", "Energies are from the valence-band top, and states are counted down to −12 eV. A shell may have gaps between its marks, so its centre is a mean and needn't be a level. Weight in a distant band can pull a mark far out, and the centre too.", "The shares of the highest filled and the lowest empty state are means over any states that are degenerate with them. Those within 0.3 eV can differ, since a flatter band nearby can outweigh that state.", "These states are calculated without spin–orbit coupling, which would split Br 4p.", "The remaining notes are on the crystal's structure and ground state.", "The gap in r²SCAN+rVV10 is typically 20 to 30% too narrow, by our tests."], "caution": "Some of these results are doubtful; see the notes after them.", "values": {"filled_shells": {"O 2p": {"electrons_per_atom": 5.1, "centre_eV": -4.54, "lower_mark_eV": -7.8, "upper_mark_eV": -1.5}, "H 1s": {"electrons_per_atom": 0.4, "centre_eV": -7.34, "lower_mark_eV": -7.9, "upper_mark_eV": -3.6}, "Br 4p": {"electrons_per_atom": 5.7, "centre_eV": -1.15, "lower_mark_eV": -2.6, "upper_mark_eV": -0.2}}, "shares_within_0.3_eV_of_the_valence_band_top_percent": {"Br 4p": 96, "O 2p": 3, "the rest": 1}, "shares_within_0.3_eV_of_the_conduction_band_bottom_percent": {"H 1s": 21, "Br 4p": 5, "O 2p": 1, "the rest": 74}, "shares_of_the_highest_filled_state_percent": {"Br 4p": 96, "O 2p": 3, "the rest": 1}, "shares_of_the_lowest_empty_state_percent": {"H 1s": 21, "Br 4p": 3, "the rest": 76}}, "structure": {"cell": {"a": 9.255, "b": 3.833, "c": 11.665}, "sites": [["Mg", "4c", 0.1844, 0.25, 0.0247], ["O", "4c", 0.3266, 0.25, 0.1536], ["H", "4c", 0.3023, 0.25, 0.2348], ["H", "4c", 0.4311, 0.25, 0.1458], ["Br", "4c", 0.1784, 0.25, 0.4124], ["Br", "4c", 0.4711, 0.25, 0.6336]], "relaxed_in": "r²SCAN+rVV10", "starting_structure": "a guess, made by putting other elements into another crystal's structure, and relaxing or resizing it with learned potentials"}, "ground_state": {"method": "r²SCAN+rVV10", "program": "our DFT code", "energy_above_hull_meV_per_atom": 0, "magnetic_order": "none"}, "notes_on_the_results": {"notes": ["The rest of the states lies in shells that aren't named, such as most elements' outer s, or in no orbital, as between the atoms. At the conduction-band bottom it is so large that the named shells are a poor description. Most metals' empty p shells aren't projected on, so their neighbours' counts and shares take in part of that weight."]}, "run_times": {"this_property": ["Our DFT code, r²SCAN+rVV10 single point with density of states (24 atoms, 63 k-points, 450-point k-mesh for the density of states): 25 s on 16 vCPUs (AMD EPYC)."]}}